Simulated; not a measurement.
{"formula": "Zr4Ir3Pt", "space_group": "Pm", "property": "orbital make-up of the electronic states", "method": {"name": "r²SCAN, with Löwdin's projections of the states", "program": "our DFT code", "known_error": "In our tests on 61 crystals, our DFT code and VASP agreed within 0.05 eV on a centre and 1 point on a share nine times in ten, but another choice of orbitals often changes a share by 10 to 60% of itself, and typically moves a centre by 0.1 eV, or by 0.3 for an early metal's d and 0.7 for a metal's p."}, "notes": ["Our DFT code projects the states on free atoms' orbitals, made orthogonal by Löwdin's method, and our own script averages over energy, so counts and shares are approximate.", "A shell's centre is the mean energy of the middle 80% of its filled states, over all its element's atoms, and its marks are the means around their 10% and 90% points. Its count includes its share of the bonds, so a formally empty shell has one too.", "Energies are from the Fermi level, and states are counted down to −12 eV, or −17 for Zr 4d. A shell may have gaps between its marks, so its centre is a mean and needn't be a level. Weight in a distant band can pull a mark far out, and the centre too.", "Densities of states are of both spins, and are converged to about 5%, except beside narrow peaks and in dips. Those at the Fermi level are averaged over about 0.1 eV, so beside a steep edge they take in its tail.", "The rest of the states lies in shells that aren't named, such as most elements' outer s, or in no orbital, as between the atoms. Most metals' empty p shells aren't projected on, so their neighbours' counts and shares take in part of that weight.", "These states are calculated without spin–orbit coupling, which would split Ir 5d and Pt 5d."], "structure": {"cell": {"a": 5.409, "b": 4.411, "c": 6.226, "beta": 89.81}, "sites": [["Zr", "1a", 0, 0, 0], ["Zr", "1a", 0.2209, 0, 0.4883], ["Zr", "1b", 0.4987, 0.5, 0.8463], ["Zr", "1b", 0.7185, 0.5, 0.343], ["Ir", "1a", 0.5331, 0, 0.1205], ["Ir", "1a", 0.6867, 0, 0.6267], ["Ir", "1b", 0.1947, 0.5, 0.2144], ["Pt", "1b", 0.019, 0.5, 0.7138]], "relaxed_in": "r²SCAN", "starting_structure": "a guess, made by putting other elements into another crystal's structure, and relaxing or resizing it with learned potentials"}, "values": {"filled_shells": {"Zr 4d": {"electrons_per_atom": 3.0, "centre_eV": -2.84, "lower_mark_eV": -5.2, "upper_mark_eV": -0.5}, "Ir 5d": {"electrons_per_atom": 8.0, "centre_eV": -3.04, "lower_mark_eV": -4.7, "upper_mark_eV": -1.5}, "Pt 5d": {"electrons_per_atom": 8.9, "centre_eV": -4.06, "lower_mark_eV": -5.2, "upper_mark_eV": -2.2}}, "states_at_the_fermi_level_per_eV_per_atom": 0.74, "mean_states_per_eV_per_atom_in_ranges_from_the_fermi_level": {"−1.5 to 0 eV": 0.56, "−0.3 to 0 eV": 0.53, "0 to 0.3 eV": 0.82, "0 to 1.5 eV": 0.63}, "shares_at_the_fermi_level_percent": {"Zr 4d": 62, "Ir 5d": 15, "Pt 5d": 3, "the rest": 20}, "states_at_the_fermi_level_per_eV_per_atom_of_its_element": {"Zr 4d": 0.92, "Ir 5d": 0.29, "Pt 5d": 0.19}}, "ground_state": {"method": "r²SCAN", "program": "our DFT code", "energy_above_hull_meV_per_atom": 13, "magnetic_order": "none"}, "notes_on_the_results": {"notes": ["Within 1.5 eV of the Fermi level the density of states, per eV and atom and averaged over about 0.1 eV, is highest (0.83) at +0.05 eV. Within 1.5 eV of the Fermi level it is lowest (0.42) at +0.80 eV."]}, "run_times": {"this_property": ["Our DFT code, r²SCAN single point with density of states (8 atoms, 336 k-points, 1,980-point k-mesh for the density of states): 57 s on 16 vCPUs (AMD EPYC)."]}}